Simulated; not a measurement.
{"material": "P6₃/m AcCl₃(10-10) on P6₃/m PrBr₃(10-10)", "family": "junctions of semiconductors and insulators", "design": {"substrate": "PrBr3", "film": "AcCl3", "fit": 1}, "method": "One abrupt interface between two stoichiometric slabs in vacuum, at 0 K, with the film strained to the substrate. Indices are on the axes of each space group's standard setting. Each crystal was relaxed beforehand in r²SCAN+rVV10 in VASP. The learned potential PET-MAD ranked its faces and endings, and with D3 chose the arrangement, and but for magnetic metals and some other magnets set the film's thinning and inner displacements and each slab's far face, which DFT holds as they are. r²SCAN+rVV10 in our DFT code (PAW, 480 eV, dipole correction) relaxed up to 6 Å on each side of the interface, and the same atoms of each slab alone, for up to three pairs of endings. The values are those of the pair with the highest work of separation less the cost of its two cuts, which is the potential's less what the bare slabs gain in DFT. Band edges are those of the unstrained bulk crystals in HSE06, plus any spin–orbit shift from r²SCAN in VASP, lined up by the atoms' potentials in each slab's middle, and followed to the interface along any field there.", "check_against_measurements": {"summary": "The valence offsets were compared with published measurements on 103 pairs, whatever face was measured, and the conduction offsets on 40, many of them derived from measured gaps. They were 0.91 and 0.93 eV off (root mean square). Half of the valence offsets were within 0.38 eV, but 19 missed by over 1 eV, and the worst by 3.9 eV. Sorted afterwards, those with a face that is said to be made neutral by a partly filled plane, or with a warning of a field, did no better than predicting no change, and those with a gap of over 6 eV were about 1.2 eV off. The work and the dipole are unchecked. About a fifth of the library was added after this comparison: most of its magnets, ordered alloys and semimetals, every crystal of over 24 atoms, and those with Pr, Nd or a noble gas.", "properties": {"valence offset": {"bar": "missed, with a mean error in a change of 0.92 eV, against a bar of 0.35 and 1.76 for predicting no change", "least_change_taken_as_resolved": "0.95 eV"}, "conduction offset": {"bar": "missed, with a mean error in a change of 0.70 eV, against a bar of 0.35 and 1.42 for predicting no change", "least_change_taken_as_resolved": "0.95 eV"}}}, "warnings": ["The 4f electrons of Pr are held in the core, as for a trivalent atom, by pslibrary's PAW files with an added f projector that was set by agreement with VASP.", "In real PrBr₃, 4f levels can lie inside this gap, which may then be narrower by over 1 eV, with a higher valence edge, and neither code has them.", "Nothing tests how far the two crystals would react in time, or whether this interface could be grown. Other faces, endings or oxygen contents can give very different values."], "substrate": {"formula": "PrBr3", "space_group": "P6_3/m", "lattice_lengths_A": [7.934, 7.934, 4.442], "face": "(10-10)", "cells_in_the_ending": 1, "outer_planes_before_relaxing": "Br, PrBr at 1.6 Å, Br at 2.0 Å", "on_the_relaxed_bare_face": "each element's outermost atom lies at a depth of 0.0 Å for Br and 1.8 Å for Pr", "hse06_gap_eV": 4.31, "r2scan_rvv10_gap_without_spin_orbit_coupling_eV": 3.87, "spin_orbit_coupling_included": true, "bare_ionisation_energy_eV": 7.69, "bare_electron_affinity_eV": 3.38}, "film": {"formula": "AcCl3", "space_group": "P6_3/m", "lattice_lengths_A": [7.61, 7.61, 4.552], "face": "(10-10)", "cells_in_the_ending": 1, "outer_planes_before_relaxing": "Cl, AcCl at 1.5 Å, Cl at 2.0 Å", "on_the_relaxed_bare_face": "each element's outermost atom lies at a depth of 0.0 Å for Cl and 1.7 Å for Ac", "note": "The lattice lengths are the unstrained crystal's, and the bare levels the strained film's.", "hse06_gap_eV": 6.28, "r2scan_rvv10_gap_without_spin_orbit_coupling_eV": 5.55, "spin_orbit_coupling_included": true, "bare_ionisation_energy_eV": 8.71, "bare_electron_affinity_eV": 2.43}, "fit": "1 cell of AcCl₃(10-10) on 1 of PrBr₃(10-10), with [0001] along [0001], in 35.2 Å² and 48 atoms; the film is strained by +4.3% and −2.4% in the plane and −0.7% along its normal", "values": {"valence_offset_eV": -1.09, "conduction_offset_eV": 0.88, "work_of_separation_J_per_m2": 0.49, "shortest_distance_across_A": 3.02, "interface_dipole_eV": -0.07, "alignment": "straddling (type I), with the lower conduction edge in PrBr₃ and the higher valence edge in PrBr₃"}, "standard_errors": {}, "definitions": {"valence_offset_eV": "The film's valence edge less the substrate's.", "conduction_offset_eV": "The film's conduction edge less the substrate's.", "work_of_separation_J_per_m2": "The energy to part the interface into two relaxed slabs, with the film still strained.", "shortest_distance_across_A": "The shortest distance between an atom of the substrate and one of the film.", "interface_dipole_eV": "How far joining raises the film's levels against the substrate's, from where a common vacuum level puts them."}, "search": ["the learned potential PET-MAD, with D3's dispersion, relaxed 32 placings, and has a work of separation of 0.59 J/m² for this one", "PrBr₃ ends, before relaxing and in one cell of its face, in Br, PrBr at 1.6 Å, Br at 2.0 Å", "AcCl₃ ends, before relaxing and in one cell of its face, in Cl, AcCl at 1.5 Å, Cl at 2.0 Å", "the potential has no spin, and was given La in place of Pr"], "other_endings": [], "bonding": "shortest distance across 3.02 Å (Cl–Pr, the film's atom first); contacts within 1.17 times their covalent radii and 0.7 Å of both atoms' shortest: Cl–Pr 2.8 per nm² at 3.02 Å, Ac–Br 2.8 per nm² at 3.17 Å", "structure": {"cell_A": [[4.442, 0.0, 0.0], [0.0, 7.934, 0.0], [0.0, 0.0, 53.76]], "symbols": "Br Br Pr Br Br Pr Br Br Br Br Pr Br Br Pr Br Br Br Br Pr Br Br Pr Br Br Cl Cl Ac Cl Cl Ac Cl Cl Cl Cl Ac Cl Cl Ac Cl Cl Cl Cl Ac Cl Cl Ac Cl Cl", "substrate_atoms": 24, "positions_from_the_learned_potential_A": [[1.11, 4.94, 7.33], [1.12, 1.82, 8.83], [3.34, 3.99, 9.14], [3.33, 7.06, 9.46], [1.11, 4.8, 11.12], [1.11, 7.91, 11.42], [3.33, 2.07, 11.66], [3.33, 6.67, 13.15], [1.11, 1.26, 14.33], [1.11, 5.83, 15.79], [3.33, 0.0, 16.03], [3.33, 3.13, 16.38], [1.11, 0.84, 17.98], [1.11, 3.97, 18.32], [3.33, 6.07, 18.57], [3.33, 2.71, 20.02], [1.11, 5.23, 21.21], [1.11, 1.85, 22.72], [3.33, 3.97, 22.89], [3.33, 7.09, 23.28], [1.11, 4.79, 24.86], [1.11, 7.92, 25.22], [3.33, 2.06, 25.56], [3.33, 6.57, 26.91], [3.32, 2.98, 46.43], [3.32, 5.99, 45.08], [1.1, 3.88, 44.69], [1.1, 0.83, 44.57], [3.32, 3.07, 42.84], [3.32, 7.9, 42.73], [1.1, 5.85, 42.41], [1.11, 1.19, 41.12], [3.32, 6.62, 39.98], [3.32, 1.98, 38.59], [1.1, 7.86, 38.35], [1.1, 4.74, 38.06], [3.32, 7.02, 36.5], [3.32, 3.91, 36.21], [1.1, 1.85, 35.97], [1.11, 5.16, 34.57], [3.32, 2.65, 33.43], [3.32, 5.94, 32.14], [1.1, 3.9, 31.79], [1.1, 0.81, 31.62], [3.32, 3.07, 29.95], [3.32, 7.91, 29.75], [1.1, 5.83, 29.52], [1.1, 1.11, 28.1]], "relaxed_positions_A": [[1.11, 4.94, 7.33], [1.12, 1.82, 8.83], [3.34, 3.99, 9.14], [3.33, 7.06, 9.46], [1.11, 4.8, 11.12], [1.11, 7.91, 11.42], [3.33, 2.07, 11.66], [3.33, 6.67, 13.15], [1.11, 1.26, 14.33], [1.11, 5.83, 15.79], [3.33, 0.0, 16.03], [3.33, 3.13, 16.38], [1.11, 0.84, 17.98], [1.11, 3.97, 18.32], [3.33, 6.07, 18.57], [3.33, 2.71, 20.02], [1.11, 5.23, 21.21], [1.11, 1.85, 22.68], [3.33, 3.96, 22.9], [3.33, 7.09, 23.26], [1.11, 4.79, 24.83], [1.11, 7.92, 25.22], [3.33, 2.08, 25.48], [3.33, 6.59, 26.85], [3.33, 3.05, 46.5], [3.32, 6.06, 45.15], [1.11, 3.95, 44.76], [1.11, 0.9, 44.64], [3.33, 3.15, 42.92], [3.32, 7.97, 42.81], [1.11, 5.93, 42.48], [1.11, 1.26, 41.19], [3.32, 6.69, 40.06], [3.32, 2.06, 38.66], [1.1, 7.93, 38.42], [1.11, 4.81, 38.14], [3.32, 7.09, 36.57], [3.33, 3.98, 36.29], [1.11, 1.92, 36.04], [1.11, 5.23, 34.65], [3.32, 2.72, 33.51], [3.33, 5.99, 32.11], [1.1, 3.94, 31.86], [1.1, 0.86, 31.57], [3.33, 3.07, 30.0], [3.33, 7.92, 29.73], [1.11, 5.85, 29.51], [1.11, 1.11, 28.02]], "largest_force_eV_per_A": 0.05}, "run_times": ["structure search with the learned potential PET-MAD and D3 (48 atoms): 82 s on 16 vCPUs (AMD EPYC).", "r²SCAN+rVV10 potentials and edges of a bulk crystal in our DFT code (8 atoms): 11 s on 16 vCPUs (Intel Xeon).", "HSE06 band edges of a bulk crystal in our DFT code, 2 runs (8 atoms): 16 to 82 s each on 16 vCPUs (AMD EPYC).", "r²SCAN+rVV10 potentials and edges of a bulk crystal in our DFT code (8 atoms): 9 s on 16 vCPUs (Intel Xeon).", "r²SCAN+rVV10 relaxation of a slab in our DFT code, 2 runs (24 to 48 atoms): 113 to 175 s each on 16 vCPUs (AMD EPYC, Intel Xeon).", "r²SCAN+rVV10 single point of a slab in our DFT code, 2 runs (24 to 48 atoms): 21 to 114 s each on 16 vCPUs (AMD EPYC, Intel Xeon).", "r²SCAN+rVV10 relaxation of a slab in our DFT code (24 atoms): 42 s on 16 vCPUs (Intel Xeon).", "r²SCAN+rVV10 single point of a slab in our DFT code (24 atoms): 18 s on 16 vCPUs (AMD EPYC)."]}